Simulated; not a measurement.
{"series": "Thermal ALD on NbSi₂(10-12) with Si2Cl6 and then H2", "what_changes": "the metal's precursor", "about": "These values are gathered from the members' own records, and the series may have further members that aren't given here. A pair of members is compared in the methods that have both. The methods disagree on it if two put it in opposite orders, each by more than any stated margin, and it's otherwise too close to tell if one is within that margin. Signs are counted likewise. A percentage is null where the mean size is within the margin. Agreement between methods doesn't show that they're right.", "quantities": [{"quantity": "the lowest temperature at which the precursor by itself goes on depositing its metal, or a carbide, nitride, oxide or phosphide of it, in K", "methods_and_checks": ["Our own mean-field simulations of thermal ALD on one face of the film, every 25 °C from 50 to 650 °C, with rate constants from plane-wave DFT: rev-vdW-DF2's structures and vibrations, and each functional's single points. Doses are 10 Pa of the precursor for 2 s and 100 Pa of each co-reactant for 10 s. optB88-vdW is close kin to rev-vdW-DF2, and RPBE has no dispersion, which can give a molecule a false barrier to landing. The model has only the film's own surface and buries free carbon only where a quantity says so, so it can miss the decomposition that ends a real window. It assumes that by-products never return, so that an uphill cycle can run, that a dose of Si or B limits itself, and that just one layer of a compound film can react in a cycle, and mixes freely. It also assumes that H and a co-reactant's own species don't crowd the precursor's, though in DFT's layers they do. Many windows rest on that, so a note gives rev-vdW-DF2's value with shared crowding where it differs. Each cycle has its own list of steps, whose choice can change a carbon-bearing precursor's growth hundreds of times, and decide whether there is any. A full layer can jam, since a step's products need their whole size in it, which can give a false lack of growth. Growth can be very sensitive to those sizes: making one residue 7% smaller cut one cycle's a hundredfold, and giving fragments that differ only in H their own sizes, in place of one, moved some onsets by over 200 K, in several functionals alike. Growth counts as the film's where it's near its composition, the precursor doesn't go on depositing with its residues, and no one foreign solid stays favoured, with over one atom a nm² of its foreign elements on the face, through all the doses (in unlimited growth, the precursor's) of the last cycle, or of most of the last ones where they swing. One usually is after some dose, so a real film may be impure. Growth doesn't count as self-limited where a longer dose of the precursor, or of a co-reactant with Al or Zn, was found to raise the deposit steeply, to several layers. All four functionals put every checked deposition from a halide, a carbonyl or RuO4 too far uphill, by about half of its enthalpy's mean size, so a lack of growth, or etching, may be false even where they agree. This model missed our pass mark against published processes (70% of each outcome right, and temperatures within 50 K, better than guessing their median and 75% in order). So did an earlier version, whose cases guided its changes. It ran at its own doses, on flat faces, and is fitted to no case, but wasn't built blind to any. Growth counted, self-limited or not, at any temperature that the paper tried, unless one foreign solid stayed favoured. The figures are rev-vdW-DF2's. Its new cases are too few for a pass. Of 6 processes that grew the metal, it grew it in 3, but all of those are just old cases with one more dose. In 6 that grew an oxide or a nitride, it grew no metal, but nothing else either. For 7 precursors, its temperatures of decomposition were a mean 219 K from the published ones (42% of the absolute temperature; +162 K with its sign), or 120 K (23%; +40 K) if their carbon can become graphite, against 85 K for guessing their median. Many of the published ones are only upper bounds, and one is disputed. On the old cases, which are no test of the changes, it grew the metal in 19 of the 24 that did (RPBE in 4, and rev-vdW-DF2 in 2 if every adsorbate crowds every other), and wrongly in 3 of the 11 that didn't. It was off by 78 K (16%; +58 K) in 18 lowest reported temperatures of growth, against 47 K for guessing, and by 267 K (50%; +255 K) in 8 of decomposition, or 126 K (24%; +37 K) with graphite, against 86 K. Temperatures outside 50 to 650 °C count as those ends, and without graphite 9 of the 15 precursors didn't decompose below 650 °C. Most of the processes that grew the metal burn the ligands of Ru, Rh or Ir, and none confirms the model's growth from a chloride, or of a silicide or an aluminide. The model also missed our pass mark on published processes for Co, Cu, Ni, Pt, W and four nitrides, with no silicide or aluminide among them. They were listed beforehand, but the model was then changed after runs on closely related cycles, and a few weren't calculated. In rev-vdW-DF2 it grew the metal in 13 of 15 that did (7 if every adsorbate crowds every other, and 4 in RPBE), though two of those were only a Cu precursor's own decomposition. The count stayed at 13 until more of nitrogen's steps were added, which made it 14, but that came after these results had been seen, so the gain is no test. It grew the metal in just 2 of 12 more that had been set aside as poorer tests. It grew a conducting nitride in 2 of 10 that did, and only from 450 °C. Of 28 that gave an oxide, another nitride or nothing, it wrongly grew the conductor in 11 (4 with that crowding), and nothing in 14. With O₂ or O₃ as the only co-reactant, all 12 processes of Co, Cu, Ni and W really gave oxides, but it gave the metal in 7. It was off by a mean 122 K (23% of the absolute temperature; +89 K with its sign) in 11 lowest reported temperatures of growth, most of all on the nitrides, against 79 K for guessing their median. In 11 temperatures of decomposition, many only bounds and none on Cu or Ni, it was off by 264 K (51%; +264 K), or 135 K (26%; +84 K) with graphite, against 66 K. Those figures count as 650 °C the 2 that didn't grow below that, and the 7 that didn't decompose (1 with graphite)."], "members": [{"member": "Nb(CH3)3Cl2", "note": "No temperature can be given in RPBE. With shared crowding, 573 K. Any metal from the precursor by itself grows at this compound face's rates, though it would soon cover the face, so such growth may be false. The precursor's carbon has no sink in the model's main runs, so any that stays shuts the face, and limits the growth by assumption. A lack of deposition by the precursor alone, or a window's upper end, is therefore no sign that it's stable. In the other limit, if its carbon can also become graphite with no barrier, which may be too easy, the precursor alone first goes on depositing at 300 °C in rev-vdW-DF2. Only bare C atoms and chains become graphite, so any other fragments can jam the face, and delay that by over 100 K. ", "rev-vdW-DF2": 598.0, "r²SCAN+rVV10": 673.0, "optB88-vdW": 623.0}, {"member": "Nb(CH3O)5", "note": "No temperature can be given in rev-vdW-DF2, r²SCAN+rVV10, optB88-vdW and RPBE. The precursor's carbon has no sink in the model's main runs, so any that stays shuts the face, and limits the growth by assumption. A lack of deposition by the precursor alone, or a window's upper end, is therefore no sign that it's stable. In the other limit, if its carbon can also become graphite with no barrier, which may be too easy, the precursor alone still stops up to 650 °C in rev-vdW-DF2. Other residues, or fragments that don't reach bare C, can still shut the face, so that is no sign of stability either. Near or below the simulated amounts of O*, DFT's layers rebuild the face or react, so their saturation is unsure, and a real face may go on reacting."}, {"member": "Nb(N(CH3)2)5", "note": "No temperature can be given in RPBE. With shared crowding, 723 K. Any metal from the precursor by itself grows at this compound face's rates, though it would soon cover the face, so such growth may be false. The precursor's carbon has no sink in the model's main runs, so any that stays shuts the face, and limits the growth by assumption. A lack of deposition by the precursor alone, or a window's upper end, is therefore no sign that it's stable. In the other limit, if its carbon can also become graphite with no barrier, which may be too easy, the precursor alone first goes on depositing at 475 °C in rev-vdW-DF2. Only bare C atoms and chains become graphite, so any other fragments can jam the face, and delay that by over 100 K. Near or below the simulated amounts of NH* and N*, DFT's layers rebuild the face or react, so their saturation is unsure, and a real face may go on reacting.", "rev-vdW-DF2": 748.0, "r²SCAN+rVV10": 698.0, "optB88-vdW": 673.0}, {"member": "NbBr5", "note": "None up to 923 K in rev-vdW-DF2, r²SCAN+rVV10, optB88-vdW and RPBE. NbBr4 leaves as fast as its vapour pressure in the model allows at 50 °C in rev-vdW-DF2; 50 °C in r²SCAN+rVV10; 100 °C in optB88-vdW. That rate is an upper bound, and the pressure can be several powers of ten off, so any etching, onset or end of growth there is unsure. Near or below the simulated amounts of Br*, DFT's layers rebuild the face or react, so their saturation is unsure, and a real face may go on reacting."}, {"member": "NbCl5", "note": "None up to 923 K in rev-vdW-DF2, r²SCAN+rVV10, optB88-vdW and RPBE. NbCl4 leaves as fast as its vapour pressure in the model allows at 50 °C in r²SCAN+rVV10; 100 °C in optB88-vdW. That rate is an upper bound, and the pressure can be several powers of ten off, so any etching, onset or end of growth there is unsure. Near or below the simulated amounts of Cl*, DFT's layers rebuild the face or react, so their saturation is unsure, and a real face may go on reacting."}, {"member": "NbCp(CO)4", "note": "No temperature can be given in rev-vdW-DF2, r²SCAN+rVV10, optB88-vdW and RPBE. The precursor's carbon has no sink in the model's main runs, so any that stays shuts the face, and limits the growth by assumption. A lack of deposition by the precursor alone, or a window's upper end, is therefore no sign that it's stable. In the other limit, if its carbon can also become graphite with no barrier, which may be too easy, the precursor alone first goes on depositing at 650 °C in rev-vdW-DF2. Only bare C atoms and chains become graphite, so any other fragments can jam the face, and delay that by over 100 K. Near or below the simulated amounts of Nb(Cp)*, DFT's layers rebuild the face or react, so their saturation is unsure, and a real face may go on reacting."}, {"member": "NbF5", "note": "None up to 923 K in rev-vdW-DF2, r²SCAN+rVV10, optB88-vdW and RPBE. Near or below the simulated amounts of F*, DFT's layers rebuild the face or react, so their saturation is unsure, and a real face may go on reacting."}, {"member": "NbH3Cp2", "note": "No temperature can be given in rev-vdW-DF2, r²SCAN+rVV10, optB88-vdW and RPBE. The precursor's carbon has no sink in the model's main runs, so any that stays shuts the face, and limits the growth by assumption. A lack of deposition by the precursor alone, or a window's upper end, is therefore no sign that it's stable. In the other limit, if its carbon can also become graphite with no barrier, which may be too easy, the precursor alone first goes on depositing at 625 °C in rev-vdW-DF2. Only bare C atoms and chains become graphite, so any other fragments can jam the face, and delay that by over 100 K. Near or below the simulated amounts of Nb(Cp)*, DFT's layers rebuild the face or react, so their saturation is unsure, and a real face may go on reacting."}, {"member": "NbI5", "note": "None up to 923 K in rev-vdW-DF2, r²SCAN+rVV10, optB88-vdW and RPBE. NbI4 leaves as fast as its vapour pressure in the model allows at 75 °C in rev-vdW-DF2; 75 °C in r²SCAN+rVV10; 125 °C in optB88-vdW. That rate is an upper bound, and the pressure can be several powers of ten off, so any etching, onset or end of growth there is unsure. In rev-vdW-DF2 NbI5's dose is over 10,000 times its vapour pressure at 50 to 75 °C, so it would probably just condense there. The model doesn't let it, so any growth there may be false. Near or below the simulated amounts of I*, DFT's layers rebuild the face or react, so their saturation is unsure, and a real face may go on reacting."}], "agreement": {"margin": 25.0, "all methods": {"on_each_member's_sign": {"agree": 2, "disagree": 0}, "on_each_pair's_order": {"agree": 0, "disagree": 0, "too_close_to_tell": 1}}, "r²SCAN+rVV10 against rev-vdW-DF2": {"on_each_member's_sign": {"agree": 2, "disagree": 0}, "on_each_pair's_order": {"agree": 0, "disagree": 0, "too_close_to_tell": 1}, "mean_difference": 12.5, "mean_absolute_difference_as_percent_of_the_mean_size": 9.3, "mean_absolute_difference_in_changes_between_members_as_percent_of_their_mean_size": 83.3}, "optB88-vdW against rev-vdW-DF2": {"on_each_member's_sign": {"agree": 2, "disagree": 0}, "on_each_pair's_order": {"agree": 1, "disagree": 0}, "mean_difference": -25.0, "mean_absolute_difference_as_percent_of_the_mean_size": 7.4, "mean_absolute_difference_in_changes_between_members_as_percent_of_their_mean_size": 66.7}}}, {"quantity": "the lowest temperature at which one dose of the precursor by itself leaves a C atom a nm² in broken ligands, in K", "methods_and_checks": ["Our own mean-field simulations of thermal ALD on one face of the film, every 25 °C from 50 to 650 °C, with rate constants from plane-wave DFT: rev-vdW-DF2's structures and vibrations, and each functional's single points. Doses are 10 Pa of the precursor for 2 s and 100 Pa of each co-reactant for 10 s. optB88-vdW is close kin to rev-vdW-DF2, and RPBE has no dispersion, which can give a molecule a false barrier to landing. The model has only the film's own surface and buries free carbon only where a quantity says so, so it can miss the decomposition that ends a real window. It assumes that by-products never return, so that an uphill cycle can run, that a dose of Si or B limits itself, and that just one layer of a compound film can react in a cycle, and mixes freely. It also assumes that H and a co-reactant's own species don't crowd the precursor's, though in DFT's layers they do. Many windows rest on that, so a note gives rev-vdW-DF2's value with shared crowding where it differs. Each cycle has its own list of steps, whose choice can change a carbon-bearing precursor's growth hundreds of times, and decide whether there is any. A full layer can jam, since a step's products need their whole size in it, which can give a false lack of growth. Growth can be very sensitive to those sizes: making one residue 7% smaller cut one cycle's a hundredfold, and giving fragments that differ only in H their own sizes, in place of one, moved some onsets by over 200 K, in several functionals alike. Growth counts as the film's where it's near its composition, the precursor doesn't go on depositing with its residues, and no one foreign solid stays favoured, with over one atom a nm² of its foreign elements on the face, through all the doses (in unlimited growth, the precursor's) of the last cycle, or of most of the last ones where they swing. One usually is after some dose, so a real film may be impure. Growth doesn't count as self-limited where a longer dose of the precursor, or of a co-reactant with Al or Zn, was found to raise the deposit steeply, to several layers. All four functionals put every checked deposition from a halide, a carbonyl or RuO4 too far uphill, by about half of its enthalpy's mean size, so a lack of growth, or etching, may be false even where they agree. This model missed our pass mark against published processes (70% of each outcome right, and temperatures within 50 K, better than guessing their median and 75% in order). So did an earlier version, whose cases guided its changes. It ran at its own doses, on flat faces, and is fitted to no case, but wasn't built blind to any. Growth counted, self-limited or not, at any temperature that the paper tried, unless one foreign solid stayed favoured. The figures are rev-vdW-DF2's. Its new cases are too few for a pass. Of 6 processes that grew the metal, it grew it in 3, but all of those are just old cases with one more dose. In 6 that grew an oxide or a nitride, it grew no metal, but nothing else either. For 7 precursors, its temperatures of decomposition were a mean 219 K from the published ones (42% of the absolute temperature; +162 K with its sign), or 120 K (23%; +40 K) if their carbon can become graphite, against 85 K for guessing their median. Many of the published ones are only upper bounds, and one is disputed. On the old cases, which are no test of the changes, it grew the metal in 19 of the 24 that did (RPBE in 4, and rev-vdW-DF2 in 2 if every adsorbate crowds every other), and wrongly in 3 of the 11 that didn't. It was off by 78 K (16%; +58 K) in 18 lowest reported temperatures of growth, against 47 K for guessing, and by 267 K (50%; +255 K) in 8 of decomposition, or 126 K (24%; +37 K) with graphite, against 86 K. Temperatures outside 50 to 650 °C count as those ends, and without graphite 9 of the 15 precursors didn't decompose below 650 °C. Most of the processes that grew the metal burn the ligands of Ru, Rh or Ir, and none confirms the model's growth from a chloride, or of a silicide or an aluminide. The model also missed our pass mark on published processes for Co, Cu, Ni, Pt, W and four nitrides, with no silicide or aluminide among them. They were listed beforehand, but the model was then changed after runs on closely related cycles, and a few weren't calculated. In rev-vdW-DF2 it grew the metal in 13 of 15 that did (7 if every adsorbate crowds every other, and 4 in RPBE), though two of those were only a Cu precursor's own decomposition. The count stayed at 13 until more of nitrogen's steps were added, which made it 14, but that came after these results had been seen, so the gain is no test. It grew the metal in just 2 of 12 more that had been set aside as poorer tests. It grew a conducting nitride in 2 of 10 that did, and only from 450 °C. Of 28 that gave an oxide, another nitride or nothing, it wrongly grew the conductor in 11 (4 with that crowding), and nothing in 14. With O₂ or O₃ as the only co-reactant, all 12 processes of Co, Cu, Ni and W really gave oxides, but it gave the metal in 7. It was off by a mean 122 K (23% of the absolute temperature; +89 K with its sign) in 11 lowest reported temperatures of growth, most of all on the nitrides, against 79 K for guessing their median. In 11 temperatures of decomposition, many only bounds and none on Cu or Ni, it was off by 264 K (51%; +264 K), or 135 K (26%; +84 K) with graphite, against 66 K. Those figures count as 650 °C the 2 that didn't grow below that, and the 7 that didn't decompose (1 with graphite)."], "members": [{"member": "Nb(CH3)3Cl2", "note": "None up to 923 K in RPBE. Perhaps lower in rev-vdW-DF2, r²SCAN+rVV10 and optB88-vdW. With shared crowding, 398 K. Any metal from the precursor by itself grows at this compound face's rates, though it would soon cover the face, so such growth may be false. The precursor's carbon has no sink in the model's main runs, so any that stays shuts the face, and limits the growth by assumption. A lack of deposition by the precursor alone, or a window's upper end, is therefore no sign that it's stable. In the other limit, if its carbon can also become graphite with no barrier, which may be too easy, the precursor alone first goes on depositing at 300 °C in rev-vdW-DF2. Only bare C atoms and chains become graphite, so any other fragments can jam the face, and delay that by over 100 K. ", "rev-vdW-DF2": 323.0, "r²SCAN+rVV10": 323.0, "optB88-vdW": 323.0}, {"member": "Nb(CH3O)5", "note": "None up to 923 K in RPBE. With shared crowding, 473 K. The precursor's carbon has no sink in the model's main runs, so any that stays shuts the face, and limits the growth by assumption. A lack of deposition by the precursor alone, or a window's upper end, is therefore no sign that it's stable. In the other limit, if its carbon can also become graphite with no barrier, which may be too easy, the precursor alone still stops up to 650 °C in rev-vdW-DF2. Other residues, or fragments that don't reach bare C, can still shut the face, so that is no sign of stability either. Near or below the simulated amounts of O*, DFT's layers rebuild the face or react, so their saturation is unsure, and a real face may go on reacting.", "rev-vdW-DF2": 348.0, "r²SCAN+rVV10": 423.0, "optB88-vdW": 348.0}, {"member": "Nb(N(CH3)2)5", "note": "None up to 923 K in RPBE. Perhaps lower in rev-vdW-DF2, r²SCAN+rVV10 and optB88-vdW. Any metal from the precursor by itself grows at this compound face's rates, though it would soon cover the face, so such growth may be false. The precursor's carbon has no sink in the model's main runs, so any that stays shuts the face, and limits the growth by assumption. A lack of deposition by the precursor alone, or a window's upper end, is therefore no sign that it's stable. In the other limit, if its carbon can also become graphite with no barrier, which may be too easy, the precursor alone first goes on depositing at 475 °C in rev-vdW-DF2. Only bare C atoms and chains become graphite, so any other fragments can jam the face, and delay that by over 100 K. Near or below the simulated amounts of NH* and N*, DFT's layers rebuild the face or react, so their saturation is unsure, and a real face may go on reacting.", "rev-vdW-DF2": 323.0, "r²SCAN+rVV10": 323.0, "optB88-vdW": 323.0}, {"member": "NbCp(CO)4", "note": "None up to 923 K in RPBE. With shared crowding, 573 K. The precursor's carbon has no sink in the model's main runs, so any that stays shuts the face, and limits the growth by assumption. A lack of deposition by the precursor alone, or a window's upper end, is therefore no sign that it's stable. In the other limit, if its carbon can also become graphite with no barrier, which may be too easy, the precursor alone first goes on depositing at 650 °C in rev-vdW-DF2. Only bare C atoms and chains become graphite, so any other fragments can jam the face, and delay that by over 100 K. Near or below the simulated amounts of Nb(Cp)*, DFT's layers rebuild the face or react, so their saturation is unsure, and a real face may go on reacting.", "rev-vdW-DF2": 498.0, "r²SCAN+rVV10": 548.0, "optB88-vdW": 548.0}, {"member": "NbH3Cp2", "note": "None up to 923 K in RPBE. Perhaps lower in rev-vdW-DF2, r²SCAN+rVV10 and optB88-vdW. With shared crowding, 473 K. The precursor's carbon has no sink in the model's main runs, so any that stays shuts the face, and limits the growth by assumption. A lack of deposition by the precursor alone, or a window's upper end, is therefore no sign that it's stable. In the other limit, if its carbon can also become graphite with no barrier, which may be too easy, the precursor alone first goes on depositing at 625 °C in rev-vdW-DF2. Only bare C atoms and chains become graphite, so any other fragments can jam the face, and delay that by over 100 K. Near or below the simulated amounts of Nb(Cp)*, DFT's layers rebuild the face or react, so their saturation is unsure, and a real face may go on reacting.", "rev-vdW-DF2": 323.0, "r²SCAN+rVV10": 323.0, "optB88-vdW": 323.0}], "agreement": {"margin": 25.0, "all methods": {"on_each_member's_sign": {"agree": 5, "disagree": 0}, "on_each_pair's_order": {"agree": 4, "disagree": 0, "too_close_to_tell": 6}}, "r²SCAN+rVV10 against rev-vdW-DF2": {"on_each_member's_sign": {"agree": 5, "disagree": 0}, "on_each_pair's_order": {"agree": 4, "disagree": 0, "too_close_to_tell": 6}, "mean_difference": 25.0, "mean_absolute_difference_as_percent_of_the_mean_size": 6.9, "mean_absolute_difference_in_changes_between_members_as_percent_of_their_mean_size": 53.3}, "optB88-vdW against rev-vdW-DF2": {"on_each_member's_sign": {"agree": 5, "disagree": 0}, "on_each_pair's_order": {"agree": 4, "disagree": 0, "too_close_to_tell": 6}, "mean_difference": 10.0, "mean_absolute_difference_as_percent_of_the_mean_size": 2.8, "mean_absolute_difference_in_changes_between_members_as_percent_of_their_mean_size": 26.7}}}, {"quantity": "the lowest temperature at which the precursor by itself goes on depositing if its carbon can also become graphite with no barrier, in K", "methods_and_checks": ["Our own mean-field simulations of thermal ALD on one face of the film, every 25 °C from 50 to 650 °C, with rate constants from plane-wave DFT: rev-vdW-DF2's structures and vibrations, and each functional's single points. Doses are 10 Pa of the precursor for 2 s and 100 Pa of each co-reactant for 10 s. optB88-vdW is close kin to rev-vdW-DF2, and RPBE has no dispersion, which can give a molecule a false barrier to landing. The model has only the film's own surface and buries free carbon only where a quantity says so, so it can miss the decomposition that ends a real window. It assumes that by-products never return, so that an uphill cycle can run, that a dose of Si or B limits itself, and that just one layer of a compound film can react in a cycle, and mixes freely. It also assumes that H and a co-reactant's own species don't crowd the precursor's, though in DFT's layers they do. Many windows rest on that, so a note gives rev-vdW-DF2's value with shared crowding where it differs. Each cycle has its own list of steps, whose choice can change a carbon-bearing precursor's growth hundreds of times, and decide whether there is any. A full layer can jam, since a step's products need their whole size in it, which can give a false lack of growth. Growth can be very sensitive to those sizes: making one residue 7% smaller cut one cycle's a hundredfold, and giving fragments that differ only in H their own sizes, in place of one, moved some onsets by over 200 K, in several functionals alike. Growth counts as the film's where it's near its composition, the precursor doesn't go on depositing with its residues, and no one foreign solid stays favoured, with over one atom a nm² of its foreign elements on the face, through all the doses (in unlimited growth, the precursor's) of the last cycle, or of most of the last ones where they swing. One usually is after some dose, so a real film may be impure. Growth doesn't count as self-limited where a longer dose of the precursor, or of a co-reactant with Al or Zn, was found to raise the deposit steeply, to several layers. All four functionals put every checked deposition from a halide, a carbonyl or RuO4 too far uphill, by about half of its enthalpy's mean size, so a lack of growth, or etching, may be false even where they agree. This model missed our pass mark against published processes (70% of each outcome right, and temperatures within 50 K, better than guessing their median and 75% in order). So did an earlier version, whose cases guided its changes. It ran at its own doses, on flat faces, and is fitted to no case, but wasn't built blind to any. Growth counted, self-limited or not, at any temperature that the paper tried, unless one foreign solid stayed favoured. The figures are rev-vdW-DF2's. Its new cases are too few for a pass. Of 6 processes that grew the metal, it grew it in 3, but all of those are just old cases with one more dose. In 6 that grew an oxide or a nitride, it grew no metal, but nothing else either. For 7 precursors, its temperatures of decomposition were a mean 219 K from the published ones (42% of the absolute temperature; +162 K with its sign), or 120 K (23%; +40 K) if their carbon can become graphite, against 85 K for guessing their median. Many of the published ones are only upper bounds, and one is disputed. On the old cases, which are no test of the changes, it grew the metal in 19 of the 24 that did (RPBE in 4, and rev-vdW-DF2 in 2 if every adsorbate crowds every other), and wrongly in 3 of the 11 that didn't. It was off by 78 K (16%; +58 K) in 18 lowest reported temperatures of growth, against 47 K for guessing, and by 267 K (50%; +255 K) in 8 of decomposition, or 126 K (24%; +37 K) with graphite, against 86 K. Temperatures outside 50 to 650 °C count as those ends, and without graphite 9 of the 15 precursors didn't decompose below 650 °C. Most of the processes that grew the metal burn the ligands of Ru, Rh or Ir, and none confirms the model's growth from a chloride, or of a silicide or an aluminide. The model also missed our pass mark on published processes for Co, Cu, Ni, Pt, W and four nitrides, with no silicide or aluminide among them. They were listed beforehand, but the model was then changed after runs on closely related cycles, and a few weren't calculated. In rev-vdW-DF2 it grew the metal in 13 of 15 that did (7 if every adsorbate crowds every other, and 4 in RPBE), though two of those were only a Cu precursor's own decomposition. The count stayed at 13 until more of nitrogen's steps were added, which made it 14, but that came after these results had been seen, so the gain is no test. It grew the metal in just 2 of 12 more that had been set aside as poorer tests. It grew a conducting nitride in 2 of 10 that did, and only from 450 °C. Of 28 that gave an oxide, another nitride or nothing, it wrongly grew the conductor in 11 (4 with that crowding), and nothing in 14. With O₂ or O₃ as the only co-reactant, all 12 processes of Co, Cu, Ni and W really gave oxides, but it gave the metal in 7. It was off by a mean 122 K (23% of the absolute temperature; +89 K with its sign) in 11 lowest reported temperatures of growth, most of all on the nitrides, against 79 K for guessing their median. In 11 temperatures of decomposition, many only bounds and none on Cu or Ni, it was off by 264 K (51%; +264 K), or 135 K (26%; +84 K) with graphite, against 66 K. Those figures count as 650 °C the 2 that didn't grow below that, and the 7 that didn't decompose (1 with graphite)."], "members": [{"member": "Nb(CH3)3Cl2", "note": "No temperature can be given in RPBE. Any metal from the precursor by itself grows at this compound face's rates, though it would soon cover the face, so such growth may be false. The precursor's carbon has no sink in the model's main runs, so any that stays shuts the face, and limits the growth by assumption. A lack of deposition by the precursor alone, or a window's upper end, is therefore no sign that it's stable. In the other limit, if its carbon can also become graphite with no barrier, which may be too easy, the precursor alone first goes on depositing at 300 °C in rev-vdW-DF2. Only bare C atoms and chains become graphite, so any other fragments can jam the face, and delay that by over 100 K. ", "rev-vdW-DF2": 573.0, "r²SCAN+rVV10": 648.0, "optB88-vdW": 598.0}, {"member": "Nb(CH3O)5", "note": "No temperature can be given in rev-vdW-DF2, r²SCAN+rVV10, optB88-vdW and RPBE. The precursor's carbon has no sink in the model's main runs, so any that stays shuts the face, and limits the growth by assumption. A lack of deposition by the precursor alone, or a window's upper end, is therefore no sign that it's stable. In the other limit, if its carbon can also become graphite with no barrier, which may be too easy, the precursor alone still stops up to 650 °C in rev-vdW-DF2. Other residues, or fragments that don't reach bare C, can still shut the face, so that is no sign of stability either. Near or below the simulated amounts of O*, DFT's layers rebuild the face or react, so their saturation is unsure, and a real face may go on reacting."}, {"member": "Nb(N(CH3)2)5", "note": "No temperature can be given in RPBE. Any metal from the precursor by itself grows at this compound face's rates, though it would soon cover the face, so such growth may be false. The precursor's carbon has no sink in the model's main runs, so any that stays shuts the face, and limits the growth by assumption. A lack of deposition by the precursor alone, or a window's upper end, is therefore no sign that it's stable. In the other limit, if its carbon can also become graphite with no barrier, which may be too easy, the precursor alone first goes on depositing at 475 °C in rev-vdW-DF2. Only bare C atoms and chains become graphite, so any other fragments can jam the face, and delay that by over 100 K. Near or below the simulated amounts of NH* and N*, DFT's layers rebuild the face or react, so their saturation is unsure, and a real face may go on reacting.", "rev-vdW-DF2": 748.0, "r²SCAN+rVV10": 673.0, "optB88-vdW": 673.0}, {"member": "NbCp(CO)4", "note": "No temperature can be given in r²SCAN+rVV10 and RPBE. The precursor's carbon has no sink in the model's main runs, so any that stays shuts the face, and limits the growth by assumption. A lack of deposition by the precursor alone, or a window's upper end, is therefore no sign that it's stable. In the other limit, if its carbon can also become graphite with no barrier, which may be too easy, the precursor alone first goes on depositing at 650 °C in rev-vdW-DF2. Only bare C atoms and chains become graphite, so any other fragments can jam the face, and delay that by over 100 K. Near or below the simulated amounts of Nb(Cp)*, DFT's layers rebuild the face or react, so their saturation is unsure, and a real face may go on reacting.", "rev-vdW-DF2": 923.0, "optB88-vdW": 898.0}, {"member": "NbH3Cp2", "note": "No temperature can be given in r²SCAN+rVV10 and RPBE. The precursor's carbon has no sink in the model's main runs, so any that stays shuts the face, and limits the growth by assumption. A lack of deposition by the precursor alone, or a window's upper end, is therefore no sign that it's stable. In the other limit, if its carbon can also become graphite with no barrier, which may be too easy, the precursor alone first goes on depositing at 625 °C in rev-vdW-DF2. Only bare C atoms and chains become graphite, so any other fragments can jam the face, and delay that by over 100 K. Near or below the simulated amounts of Nb(Cp)*, DFT's layers rebuild the face or react, so their saturation is unsure, and a real face may go on reacting.", "rev-vdW-DF2": 898.0, "optB88-vdW": 898.0}], "agreement": {"margin": 25.0, "all methods": {"on_each_member's_sign": {"agree": 4, "disagree": 0}, "on_each_pair's_order": {"agree": 4, "disagree": 0, "too_close_to_tell": 2}}, "optB88-vdW against rev-vdW-DF2": {"on_each_member's_sign": {"agree": 4, "disagree": 0}, "on_each_pair's_order": {"agree": 5, "disagree": 0, "too_close_to_tell": 1}, "mean_difference": -18.8, "mean_absolute_difference_as_percent_of_the_mean_size": 4.0, "mean_absolute_difference_in_changes_between_members_as_percent_of_their_mean_size": 27.1}, "r²SCAN+rVV10 against rev-vdW-DF2": {"on_each_member's_sign": {"agree": 2, "disagree": 0}, "on_each_pair's_order": {"agree": 0, "disagree": 0, "too_close_to_tell": 1}, "mean_difference": 0.0, "mean_absolute_difference_as_percent_of_the_mean_size": 11.4, "mean_absolute_difference_in_changes_between_members_as_percent_of_their_mean_size": 85.7}}}, {"quantity": "the width of the film's window of self-limited growth up to 400 °C, in K (25 for each temperature in it)", "methods_and_checks": ["Our own mean-field simulations of thermal ALD on one face of the film, every 25 °C from 50 to 650 °C, with rate constants from plane-wave DFT: rev-vdW-DF2's structures and vibrations, and each functional's single points. Doses are 10 Pa of the precursor for 2 s and 100 Pa of each co-reactant for 10 s. optB88-vdW is close kin to rev-vdW-DF2, and RPBE has no dispersion, which can give a molecule a false barrier to landing. The model has only the film's own surface and buries free carbon only where a quantity says so, so it can miss the decomposition that ends a real window. It assumes that by-products never return, so that an uphill cycle can run, that a dose of Si or B limits itself, and that just one layer of a compound film can react in a cycle, and mixes freely. It also assumes that H and a co-reactant's own species don't crowd the precursor's, though in DFT's layers they do. Many windows rest on that, so a note gives rev-vdW-DF2's value with shared crowding where it differs. Each cycle has its own list of steps, whose choice can change a carbon-bearing precursor's growth hundreds of times, and decide whether there is any. A full layer can jam, since a step's products need their whole size in it, which can give a false lack of growth. Growth can be very sensitive to those sizes: making one residue 7% smaller cut one cycle's a hundredfold, and giving fragments that differ only in H their own sizes, in place of one, moved some onsets by over 200 K, in several functionals alike. Growth counts as the film's where it's near its composition, the precursor doesn't go on depositing with its residues, and no one foreign solid stays favoured, with over one atom a nm² of its foreign elements on the face, through all the doses (in unlimited growth, the precursor's) of the last cycle, or of most of the last ones where they swing. One usually is after some dose, so a real film may be impure. Growth doesn't count as self-limited where a longer dose of the precursor, or of a co-reactant with Al or Zn, was found to raise the deposit steeply, to several layers. All four functionals put every checked deposition from a halide, a carbonyl or RuO4 too far uphill, by about half of its enthalpy's mean size, so a lack of growth, or etching, may be false even where they agree. This model missed our pass mark against published processes (70% of each outcome right, and temperatures within 50 K, better than guessing their median and 75% in order). So did an earlier version, whose cases guided its changes. It ran at its own doses, on flat faces, and is fitted to no case, but wasn't built blind to any. Growth counted, self-limited or not, at any temperature that the paper tried, unless one foreign solid stayed favoured. The figures are rev-vdW-DF2's. Its new cases are too few for a pass. Of 6 processes that grew the metal, it grew it in 3, but all of those are just old cases with one more dose. In 6 that grew an oxide or a nitride, it grew no metal, but nothing else either. For 7 precursors, its temperatures of decomposition were a mean 219 K from the published ones (42% of the absolute temperature; +162 K with its sign), or 120 K (23%; +40 K) if their carbon can become graphite, against 85 K for guessing their median. Many of the published ones are only upper bounds, and one is disputed. On the old cases, which are no test of the changes, it grew the metal in 19 of the 24 that did (RPBE in 4, and rev-vdW-DF2 in 2 if every adsorbate crowds every other), and wrongly in 3 of the 11 that didn't. It was off by 78 K (16%; +58 K) in 18 lowest reported temperatures of growth, against 47 K for guessing, and by 267 K (50%; +255 K) in 8 of decomposition, or 126 K (24%; +37 K) with graphite, against 86 K. Temperatures outside 50 to 650 °C count as those ends, and without graphite 9 of the 15 precursors didn't decompose below 650 °C. Most of the processes that grew the metal burn the ligands of Ru, Rh or Ir, and none confirms the model's growth from a chloride, or of a silicide or an aluminide. The model also missed our pass mark on published processes for Co, Cu, Ni, Pt, W and four nitrides, with no silicide or aluminide among them. They were listed beforehand, but the model was then changed after runs on closely related cycles, and a few weren't calculated. In rev-vdW-DF2 it grew the metal in 13 of 15 that did (7 if every adsorbate crowds every other, and 4 in RPBE), though two of those were only a Cu precursor's own decomposition. The count stayed at 13 until more of nitrogen's steps were added, which made it 14, but that came after these results had been seen, so the gain is no test. It grew the metal in just 2 of 12 more that had been set aside as poorer tests. It grew a conducting nitride in 2 of 10 that did, and only from 450 °C. Of 28 that gave an oxide, another nitride or nothing, it wrongly grew the conductor in 11 (4 with that crowding), and nothing in 14. With O₂ or O₃ as the only co-reactant, all 12 processes of Co, Cu, Ni and W really gave oxides, but it gave the metal in 7. It was off by a mean 122 K (23% of the absolute temperature; +89 K with its sign) in 11 lowest reported temperatures of growth, most of all on the nitrides, against 79 K for guessing their median. In 11 temperatures of decomposition, many only bounds and none on Cu or Ni, it was off by 264 K (51%; +264 K), or 135 K (26%; +84 K) with graphite, against 66 K. Those figures count as 650 °C the 2 that didn't grow below that, and the 7 that didn't decompose (1 with graphite)."], "members": [{"member": "Nb(CH3)3Cl2", "note": "Any metal from the precursor by itself grows at this compound face's rates, though it would soon cover the face, so such growth may be false. The precursor's carbon has no sink in the model's main runs, so any that stays shuts the face, and limits the growth by assumption. A lack of deposition by the precursor alone, or a window's upper end, is therefore no sign that it's stable. In the other limit, if its carbon can also become graphite with no barrier, which may be too easy, the precursor alone first goes on depositing at 300 °C in rev-vdW-DF2. Only bare C atoms and chains become graphite, so any other fragments can jam the face, and delay that by over 100 K. Up to 400 °C the film is etched as NbCl4 in only some functionals (375 to 400 °C in optB88-vdW), so that may be their error. Near or below the simulated amounts of Si*, DFT's layers rebuild the face or react, so their saturation is unsure, and a real face may go on reacting.", "rev-vdW-DF2": 0.0, "r²SCAN+rVV10": 0.0, "optB88-vdW": 0.0, "RPBE": 0.0}, {"member": "Nb(CH3O)5", "note": "The precursor's carbon has no sink in the model's main runs, so any that stays shuts the face, and limits the growth by assumption. A lack of deposition by the precursor alone, or a window's upper end, is therefore no sign that it's stable. In the other limit, if its carbon can also become graphite with no barrier, which may be too easy, the precursor alone still stops up to 650 °C in rev-vdW-DF2. Other residues, or fragments that don't reach bare C, can still shut the face, so that is no sign of stability either. Near or below the simulated amounts of O* and Si*, DFT's layers rebuild the face or react, so their saturation is unsure, and a real face may go on reacting.", "rev-vdW-DF2": 0.0, "r²SCAN+rVV10": 0.0, "optB88-vdW": 0.0, "RPBE": 0.0}, {"member": "Nb(N(CH3)2)5", "note": "Any metal from the precursor by itself grows at this compound face's rates, though it would soon cover the face, so such growth may be false. The precursor's carbon has no sink in the model's main runs, so any that stays shuts the face, and limits the growth by assumption. A lack of deposition by the precursor alone, or a window's upper end, is therefore no sign that it's stable. In the other limit, if its carbon can also become graphite with no barrier, which may be too easy, the precursor alone first goes on depositing at 475 °C in rev-vdW-DF2. Only bare C atoms and chains become graphite, so any other fragments can jam the face, and delay that by over 100 K. Near or below the simulated amounts of NH*, N* and Si*, DFT's layers rebuild the face or react, so their saturation is unsure, and a real face may go on reacting.", "rev-vdW-DF2": 0.0, "r²SCAN+rVV10": 0.0, "optB88-vdW": 0.0, "RPBE": 0.0}, {"member": "NbBr5", "note": "NbBr4 leaves as fast as its vapour pressure in the model allows at 50 °C in rev-vdW-DF2; 50 °C in r²SCAN+rVV10; 100 to 125 °C in optB88-vdW. That rate is an upper bound, and the pressure can be several powers of ten off, so any etching, onset or end of growth there is unsure. In rev-vdW-DF2 at 200 to 400 °C a dose converts or removes nearly all of the main solid in the one layer within reach, so with a deeper reach it might go on. Near or below the simulated amounts of Br*, DFT's layers rebuild the face or react, so their saturation is unsure, and a real face may go on reacting.", "rev-vdW-DF2": 0.0, "r²SCAN+rVV10": 0.0, "optB88-vdW": 0.0, "RPBE": 0.0}, {"member": "NbCl5", "note": "NbCl4 leaves as fast as its vapour pressure in the model allows at 50 °C in r²SCAN+rVV10; 100 to 125 °C in optB88-vdW. That rate is an upper bound, and the pressure can be several powers of ten off, so any etching, onset or end of growth there is unsure. In rev-vdW-DF2 at 225 to 400 °C a dose converts or removes nearly all of the main solid in the one layer within reach, so with a deeper reach it might go on. Near or below the simulated amounts of Cl*, Si* and SiCl*, DFT's layers rebuild the face or react, so their saturation is unsure, and a real face may go on reacting.", "rev-vdW-DF2": 0.0, "r²SCAN+rVV10": 0.0, "optB88-vdW": 0.0, "RPBE": 0.0}, {"member": "NbCp(CO)4", "note": "The precursor's carbon has no sink in the model's main runs, so any that stays shuts the face, and limits the growth by assumption. A lack of deposition by the precursor alone, or a window's upper end, is therefore no sign that it's stable. In the other limit, if its carbon can also become graphite with no barrier, which may be too easy, the precursor alone first goes on depositing at 650 °C in rev-vdW-DF2. Only bare C atoms and chains become graphite, so any other fragments can jam the face, and delay that by over 100 K. Near or below the simulated amounts of Nb(Cp)* and Si*, DFT's layers rebuild the face or react, so their saturation is unsure, and a real face may go on reacting.", "rev-vdW-DF2": 0.0, "r²SCAN+rVV10": 0.0, "optB88-vdW": 0.0, "RPBE": 0.0}, {"member": "NbF5", "note": "Near or below the simulated amounts of F*, DFT's layers rebuild the face or react, so their saturation is unsure, and a real face may go on reacting.", "rev-vdW-DF2": 0.0, "r²SCAN+rVV10": 0.0, "optB88-vdW": 0.0, "RPBE": 0.0}, {"member": "NbH3Cp2", "note": "The precursor's carbon has no sink in the model's main runs, so any that stays shuts the face, and limits the growth by assumption. A lack of deposition by the precursor alone, or a window's upper end, is therefore no sign that it's stable. In the other limit, if its carbon can also become graphite with no barrier, which may be too easy, the precursor alone first goes on depositing at 625 °C in rev-vdW-DF2. Only bare C atoms and chains become graphite, so any other fragments can jam the face, and delay that by over 100 K. Near or below the simulated amounts of Nb(Cp)* and Si*, DFT's layers rebuild the face or react, so their saturation is unsure, and a real face may go on reacting.", "rev-vdW-DF2": 0.0, "r²SCAN+rVV10": 0.0, "optB88-vdW": 0.0, "RPBE": 0.0}, {"member": "NbI5", "note": "NbI4 leaves as fast as its vapour pressure in the model allows at 75 to 125 °C in rev-vdW-DF2; 75 °C in r²SCAN+rVV10; 125 to 200 °C in optB88-vdW. That rate is an upper bound, and the pressure can be several powers of ten off, so any etching, onset or end of growth there is unsure. In rev-vdW-DF2 NbI5's dose is over 10,000 times its vapour pressure at 50 to 75 °C, so it would probably just condense there. The model doesn't let it, so any growth there may be false. In rev-vdW-DF2 at 175 to 400 °C a dose converts or removes nearly all of the main solid in the one layer within reach, so with a deeper reach it might go on. Near or below the simulated amounts of I*, DFT's layers rebuild the face or react, so their saturation is unsure, and a real face may go on reacting.", "rev-vdW-DF2": 0.0, "r²SCAN+rVV10": 0.0, "optB88-vdW": 0.0, "RPBE": 0.0}], "agreement": {"margin": 25.0, "all methods but RPBE": {"on_each_member's_sign": {"agree": 0, "disagree": 0, "too_close_to_tell": 9}, "on_each_pair's_order": {"agree": 0, "disagree": 0, "too_close_to_tell": 36}}, "all methods": {"on_each_member's_sign": {"agree": 0, "disagree": 0, "too_close_to_tell": 9}, "on_each_pair's_order": {"agree": 0, "disagree": 0, "too_close_to_tell": 36}}, "r²SCAN+rVV10 against rev-vdW-DF2": {"on_each_member's_sign": {"agree": 0, "disagree": 0, "too_close_to_tell": 9}, "on_each_pair's_order": {"agree": 0, "disagree": 0, "too_close_to_tell": 36}, "mean_difference": 0.0, "mean_absolute_difference_as_percent_of_the_mean_size": null, "mean_absolute_difference_in_changes_between_members_as_percent_of_their_mean_size": null}, "optB88-vdW against rev-vdW-DF2": {"on_each_member's_sign": {"agree": 0, "disagree": 0, "too_close_to_tell": 9}, "on_each_pair's_order": {"agree": 0, "disagree": 0, "too_close_to_tell": 36}, "mean_difference": 0.0, "mean_absolute_difference_as_percent_of_the_mean_size": null, "mean_absolute_difference_in_changes_between_members_as_percent_of_their_mean_size": null}, "RPBE against rev-vdW-DF2": {"on_each_member's_sign": {"agree": 0, "disagree": 0, "too_close_to_tell": 9}, "on_each_pair's_order": {"agree": 0, "disagree": 0, "too_close_to_tell": 36}, "mean_difference": 0.0, "mean_absolute_difference_as_percent_of_the_mean_size": null, "mean_absolute_difference_in_changes_between_members_as_percent_of_their_mean_size": null}}}]}